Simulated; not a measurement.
{"property": "nucleation of a metal on a surface: a small cluster, flat against heaped", "metal": "Mn", "atoms": 3, "substrate": "bare C54-TiSi₂(001)", "series": ["Mn clusters on bare C54-TiSi₂(001), by the number of atoms", "Clusters of 3 atoms on bare C54-TiSi₂(001), by the metal", "Clusters of 3 Mn atoms, by the substrate"], "slab": "The slab was cut from the bulk crystal, with 4 atomic layers. The lowest 2 are held at the bulk's places. Its cell has 96 atoms. This four-layer slab takes a slight (2×1) distortion, which is calculated and not a measured one. This clean face is only metastable. ", "method": "Plane-wave PAW DFT, with a dipole correction, a 3×3 k-mesh and 0.15 eV of Gaussian smearing, from which the energies are extrapolated to none. r²SCAN+rVV10 (cutoff 510 eV) chose the structures. RPBE (420 eV) and PBEsol (420 eV) relaxed those again wherever they give a value, with no wider search. All are on r²SCAN+rVV10's lattice. In the DFT code each final energy had a search for lower electronic states with collinear spins, which doesn't try every magnetic order. There is no spin–orbit, zero-point or thermal term, and no vibrations were calculated. The free atom is in each method's lowest state, which needn't be the real atom's.", "search": "The learned potentials PET-MAD-S v1.6.0 and PET-OMat-S v1.0.0 (with D3) and a third one relaxed 370 random, grown and altered starts, and any that split or came within 4.3 Å of its periodic image was dropped. r²SCAN+rVV10 at 450 eV on a 2×2 k-mesh shifted off Γ began to relax 12 of their low structures, and went on with 5, of which 2 had the full settings. A potential also chose some of the relaxations' steps, but every structure here ends on DFT's own forces (at most 0.06 eV/Å, or 0.08 in the other relaxed methods).", "definitions": "A cluster is heaped if an atom sits on top of others, or stands over 1.2 Å above one and clearly further from the slab, so an upright one counts. Any other is called flat, and can be tilted, puckered or even three-dimensional. Either may be a saddle. One under which a bond of the slab has parted counts apart, as reacted. Reactions, alloying and defects weren't searched for. But for their difference, the energies are of the lower of flat and heaped, and a positive binding is a gain.", "known_errors": "This method missed our own marks against measurements. In r²SCAN+rVV10, dimers' binding on metals had a median error of 47% (0.09 eV; always guessing the measured median gives 34%), too strong in 6 of 14, with the right sign in 10 of 11 changes over 0.1 eV. Lone atoms' binding, nearly all on metals, had a median error of 26% (0.53 eV; always guessing the measured median gives 15%), too strong in 21 of 26, with the right sign in 48 of 62 changes over 0.1 eV. Whether the flat cluster of six is the lower gave the observed wetting in 50 of 59 pairs, and wrongly said 'wets' in 9 and 'does not wet' in 0, while guessing that metals alone are wetted gets 50. No nitride, silica or passivated face was among these. A search of twice the effort from another seed, on 25 random pairs of this sort, ended over 0.1 eV lower for 8 of 129 structures and as much higher for 1 (by at most 1.2 eV, or 11% of that one's binding against free atoms). It found 6 forms that the first hadn't, and missed 3. With a denser mesh (and a metal one layer thicker) or a wider sheet, the binding per atom of 12 clusters of four against free atoms moved by at most 0.09 eV (2%). Heaped less flat moved by at most 0.11 eV (10% of its mean size), but for one case whose new search missed the lowest heap, by 2.0 eV.", "doubts": ["Some of these results are doubtful; see the notes after them."], "energies_eV": {"binding per atom, against lone adatoms": {"r²SCAN+rVV10": 0.5, "RPBE": 0.54, "PBEsol": 0.62}, "binding of the last atom, against a lone adatom": {"r²SCAN+rVV10": 0.77, "RPBE": 0.88, "PBEsol": 1.01}, "binding per atom, against free atoms": {"r²SCAN+rVV10": 2.99, "RPBE": 2.71, "PBEsol": 3.7}}, "agreement_on_the_sign": {"binding per atom, against lone adatoms": "all 3 methods agree"}, "forms_not_found": {"heaped": "The potentials' search gave no heaped structure, so DFT tried none."}, "reacted_over_the_lowest_intact_in_r²SCAN+rVV10_eV": -1.26, "structures_in_r²SCAN+rVV10": {"surface_cell_ang": [[12.55, 0.0], [-1.76, 12.49]], "flat": {"shape": "planar", "raised_atoms": 0, "distances_between_neighbours_ang": [2.91, 2.95, 2.96], "each_atom's_nearest_in_the_slab_ang": ["Si 2.43, Si 2.43, Ti 2.50", "Si 2.42, Si 2.42, Ti 2.56", "Si 2.42, Si 2.42, Ti 2.50"], "heights_over_the_clean_slab's_highest_atom_but_H_ang": [1.74, 1.67, 1.71], "largest_move_of_a_slab_atom_but_H_ang": 0.4, "bader_charge_e": 0.35, "atoms'_Hirshfeld_moments_muB": [3.9, 4.0, 3.9], "moment_of_the_cell_muB": 8.6, "work_function_eV": 3.6, "binding_within_the_cluster_lifted_off_and_frozen_eV": 1.9, "binding_of_that_frozen_cluster_to_the_slab_eV": 7.08, "distance_to_its_periodic_image_ang": 9.6, "atoms_from_its_middle_ang": ["Mn -0.28 -1.66 0.03", "Mn 1.60 0.61 -0.04", "Mn -1.32 1.05 0.00"], "nearest_slab_atoms_ang": ["Si -2.92 0.36 -1.67", "Si 1.83 2.34 -1.71", "Si 2.84 -0.68 -1.67", "Si -0.77 2.73 -1.66", "Si 1.08 -2.84 -1.59", "Si -1.98 -2.12 -1.64", "Ti -0.07 -0.04 -1.86"]}, "reacted": {"shape": "a line", "distances_between_neighbours_ang": [2.43, 2.69], "each_atom's_nearest_in_the_slab_ang": ["Si 2.44, Si 2.46, Ti 2.78", "Si 2.24, Si 2.29, Si 2.30, Si 2.39, Ti 2.48, Ti 2.55", "Si 2.40, Si 2.43"], "heights_over_the_clean_slab's_highest_atom_but_H_ang": [1.78, -0.42, 1.16], "slab_bonds_parted": {"Si–Si": 5, "Si–Ti": 2}, "largest_move_of_a_slab_atom_but_H_ang": 1.54, "bader_charge_e": -0.25, "atoms'_Hirshfeld_moments_muB": [4.3, -1.3, 3.9], "moment_of_the_cell_muB": 5.6, "work_function_eV": 3.99, "distance_to_its_periodic_image_ang": 8.9, "atoms_from_its_middle_ang": ["Mn -0.44 -2.31 0.94", "Mn 0.52 2.03 -1.26", "Mn -0.08 0.28 0.32"], "nearest_slab_atoms_ang": ["Si 1.63 3.76 -0.37", "Si -0.75 2.53 -3.10", "Si 1.96 1.93 -3.05", "Si -1.76 1.35 -1.08", "Si 1.10 -1.48 -0.79", "Si -1.30 -3.73 -0.84", "Ti 2.60 0.74 -0.89", "Ti -1.19 3.86 -0.83", "Ti 0.14 -0.12 -2.93", "Ti -2.24 -1.15 -0.83", "Ti 1.03 4.53 -2.97", "Ti 1.45 -4.07 -0.90"]}}, "lone_adatom": {"binding_against_the_free_atom_eV": {"r²SCAN+rVV10": 2.49, "RPBE": 2.16, "PBEsol": 3.08}, "in_r²SCAN+rVV10": {"each_atom's_nearest_in_the_slab_ang": ["Si 2.40, Si 2.40"], "heights_over_the_clean_slab's_highest_atom_but_H_ang": [1.87], "largest_move_of_a_slab_atom_but_H_ang": 0.2, "bader_charge_e": 0.16, "atoms'_Hirshfeld_moments_muB": [4.4], "moment_of_the_cell_muB": 2.2, "work_function_eV": 3.8}}, "free_atom's_unpaired_electrons": {"r²SCAN+rVV10": 5.0, "RPBE": 5.0, "PBEsol": 5.0}, "clean_slab_in_r²SCAN+rVV10": {"work_function_eV": 3.84}, "other_runs": "Those of the lone adatom, the clean slab and the other references are in this pair's record of two atoms, and each smaller cluster's in its own.", "notes_on_the_results": {"doubts": ["With 1, 2 and 3 Mn a reacted structure lies lower in r²SCAN+rVV10, so the intact ones that the energies use are only metastable."]}, "run_times": ["relaxations with a learned potential, and not DFT, 3 runs (99 atoms): 1 to 17 s each on one shared H100.", "search for a cluster's structures on the learned potential PET-MAD-S v1.6.0 (99 atoms): 543 s on 8 vCPUs (Intel Xeon).", "search for a cluster's structures on the learned potential PET-OMat-S v1.0.0 (99 atoms): 476 s on 8 vCPUs (Intel Xeon).", "r²SCAN+rVV10 points of a first look at a cluster, in the DFT code, 5 runs (99 atoms): 16 to 20 s each on one H100.", "r²SCAN+rVV10 points of a first look at a cluster (first steps chosen on PET-OMat-S v1.0.0, corrected to them), in the DFT code, 4 runs (99 atoms): 25 to 26 s each on one H100.", "r²SCAN+rVV10 points of a first look at a cluster (first steps chosen on PET-MAD-S v1.6.0, corrected to them), in the DFT code, 3 runs (99 atoms): 29 to 40 s each on one H100.", "r²SCAN+rVV10 points that relax a cluster, in the DFT code, 2 runs (99 atoms): 14 to 16 s each on one H100.", "r²SCAN+rVV10 points that relax a cluster (first steps chosen on PET-OMat-S v1.0.0, corrected to them), in the DFT code (99 atoms): 30 s on one H100.", "r²SCAN+rVV10 points that relax a cluster (first steps chosen on PET-MAD-S v1.6.0, corrected to them), in the DFT code, 2 runs (99 atoms): 39 to 51 s each on one H100.", "r²SCAN+rVV10 points that relax a cluster, with the search for lower states, in the DFT code (99 atoms): 87 s on one H100.", "r²SCAN+rVV10 points that relax a cluster, with the search for lower states (first steps chosen on PET-MAD-S v1.6.0, corrected to them), in the DFT code (99 atoms): 213 s on one H100.", "RPBE points that relax a cluster, with the search for lower states, in the DFT code (99 atoms): 43 s on one H100.", "PBEsol points that relax a cluster, with the search for lower states, in the DFT code (99 atoms): 47 s on one H100.", "r²SCAN+rVV10 single points of a cluster lifted off its slab, with the search for lower states, in the DFT code (3 atoms): 10 s on one H100."]}